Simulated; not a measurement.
{"property": "how strain changes a point defect's energies", "host": "rutile SnO2", "formula": "SnO2", "defect": "Al on a site of Sn paired with Sb on a site of Sn", "symbol": "Al_Sn–Sb_Sn", "method": "Plane-wave PAW DFT, in a supercell of 120 sites with one k-point away from Γ, Gaussian smearing of 0.01 eV and no symmetry, at 0 K and without vibrations, dispersion or spin–orbit coupling. Each charge starts from its own lowest site, structure and spin, which a search of many sites, rebonded shapes and random moves had found in r²SCAN and HSE06, without strain and with an older build. HSE06 relaxed the atoms to 0.005 eV/Å without strain, and to 0.01 at each strain of the series. DD-r²SCAN, r²SCAN and HSEsol each moved the atoms again, without strain. Each method has its own lattice and elastic constants, and its cutoff's middle is 510 eV in HSE06, 570 eV in DD-r²SCAN, 570 eV in r²SCAN and 570 eV in HSEsol. DD-r²SCAN is a dielectric-dependent global hybrid on r²SCAN, whose 24.3% of exact exchange is the inverse of r²SCAN's optical permittivity. G₀W₀ gives only the slope of the host's gap, on r²SCAN's orbitals and lattice and among 4×4×4 k-points, and warned that its gap or screening isn't converged. Each relaxed cell was searched for lower electronic states, with an open shell's net spin held. A strained one starts from the unstrained structure and magnetic order, so another form may come lower under strain. Dipoles come from the stress less the perfect supercell's, averaged over the defect's own symmetry. Charged formation energies have Kumagai and Oba's correction, with r²SCAN's static permittivity and its slope in the strain. Their dipoles take the band edge's own slope, in place of the program's estimated offset.", "known_error": "Against measurements, and as a share of their mean size, HSE06 missed the volumes of 12 dopants in Si, Ge, GaAs and diamond by 20% on average, the pressure shifts of 16 levels in Si, Ge, GaAs and InP by 19%, and the traceless dipoles of 6 defects in Si and diamond by 26%, with every clear sign right. Most of those levels' shifts are largely the band's own. No other host was checked, and so no oxide or nitride.", "definitions": "Strain and stress are positive in tension. The conventional cell's a lies along x and its b in the plane of x and y, and tensors are listed as xx, yy, zz, yz, xz and xy. The elastic dipole is minus the formation energy's slope in the strain, with the atoms' chemical potentials fixed. The relaxation volume is that energy's slope in the pressure, where 1 Å³ is 6.24 meV/GPa. It's the crystal's change of volume at a fixed number of sites. An atom's listed neighbours are only its nearest, and may leave out bonds that are over about a tenth longer. A charged defect's values depend on where its electrons go, and have the Fermi level tied to the valence band's top unless they name the conduction band. Where a strain splits either edge, dipoles and slopes take its mean, while the series takes the highest valence state and the lowest conduction one. Under biaxial strain the crystal is a film on the named plane with a free face, and under uniaxial stress a bar along the named direction with free sides, both by linear elasticity. Slopes are for the printed orientation under each equivalent plane or direction. The series takes at each sign the one that lowers the energy most, as if the defect could turn. Each charge is oriented and turned by itself, so the difference of two charges' printed slopes needn't be a level's. The values hold only for the printed form and its copies under the host's symmetry. Any form on an unlike site or along an unlike bond wasn't strained, though it can lie close in energy and have slopes of the other sign.", "notes": ["All the methods share a supercell and k-point that needn't have the host's symmetry. Where an unpaired electron has nearly equal orbitals to choose from, that can pick one or turn the dipole.", "r²SCAN has no value for the charge +1, since its spin was shared out differently."], "host_crystal": {"space_group": "P4_2/mnm", "a_b_c_Å": {"HSE06": [4.755, 4.755, 3.188], "DD-r²SCAN": [4.721, 4.721, 3.172], "r²SCAN": [4.76, 4.76, 3.201], "HSEsol": [4.718, 4.718, 3.172]}, "volume_per_atom_Å3": {"HSE06": 12.01, "DD-r²SCAN": 11.78, "r²SCAN": 12.08, "HSEsol": 11.77}, "bulk_modulus_GPa": {"HSE06": 206, "DD-r²SCAN": 227, "r²SCAN": 203, "HSEsol": 220}, "elastic_constants_in_HSE06_GPa": {"C11": 259, "C12": 173, "C13": 155, "C33": 454, "C44": 101, "C66": 206}, "band_gap_eV": {"HSE06": 2.94, "DD-r²SCAN": 4.32, "r²SCAN": 1.78, "HSEsol": 3.08}, "gap_under_pressure_meV_per_GPa": {"HSE06": 55.0, "DD-r²SCAN": 53.7, "r²SCAN": 53.5, "HSEsol": 53.4, "G₀W₀": 69.0}, "dipole_to_add_per_unit_charge_for_the_conduction_band_in_HSE06_eV": [10.5, 10.5, 15.2, 0.0, 0.0, 0.0]}, "states": [{"charge": 1, "net_spin_μB": 1, "structure_in_HSE06": {"point_group_within_0.04_Å": "1", "in_words": "One Sb has 6 O at 1.99 to 2.02 Å, and lies on a site of Sn, which in the perfect crystal has 6 neighbours at a mean 2.06 Å. One Al has 6 O at 1.85 to 2.11 Å, and lies 0.19 Å from a site of Sn, which in the perfect crystal has 6 neighbours at a mean 2.06 Å. The largest moments, in μB, are 0.83 on O.", "nearest_atoms_Å": ["Sb -1.24 -1.11 -0.80", "Al 1.24 1.11 0.80", "O 2.52 -0.22 0.77", "O 0.21 0.34 2.25", "O 1.98 2.12 2.25", "O 1.96 2.10 -0.68", "O 0.17 0.29 -0.71", "O -2.15 -0.21 -2.33", "O -0.36 -2.03 -2.34", "O -2.20 -0.24 0.72", "O -0.38 -2.07 0.72", "O -2.66 -2.54 -0.82", "O -0.26 2.59 0.78"]}, "Bader_charges_and_volumes_in_HSE06": "Sb +3.11 e and 9.0 Å³; Al +2.59 e and 3.4 Å³; the perfect host's O -1.32 e and 13.1 Å³; the perfect host's Sn +2.64 e and 9.8 Å³", "elastic_dipole_eV": {"HSE06": [-11.9, -11.6, -16.0, 0.2, 0.1, -8.1], "DD-r²SCAN": [-12.7, -12.4, -16.7, 0.2, 0.1, -8.6], "HSEsol": [-12.6, -12.3, -16.5, 0.2, 0.1, -7.6]}, "relaxation_volume_Å3": {"HSE06": -9.7, "DD-r²SCAN": -9.4, "HSEsol": -9.6}, "relaxation_volume_with_the_Fermi_level_at_the_conduction_band_Å3": {"HSE06": -0.9, "DD-r²SCAN": -0.8, "HSEsol": -1.1}, "slopes_of_the_formation_energy": {"meV_per_%_of_biaxial_strain": {"(0 0 1)": {"HSE06": 126, "DD-r²SCAN": 136, "HSEsol": 134}}, "meV_per_%_of_strain_under_uniaxial_stress": {"[1 0 0]": {"HSE06": 29, "DD-r²SCAN": 29, "HSEsol": 29}, "[0 1 0]": {"HSE06": 24, "DD-r²SCAN": 25, "HSEsol": 24}}}}, {"charge": 0, "net_spin_μB": 0, "structure_in_HSE06": {"point_group_within_0.1_Å": "mm2", "in_words": "One Sb has 6 O at 1.98 to 2.02 Å, and lies on a site of Sn, which in the perfect crystal has 6 neighbours at a mean 2.06 Å. One Al has 6 O at 1.93 to 2.02 Å, and lies on a site of Sn, which in the perfect crystal has 6 neighbours at a mean 2.06 Å.", "nearest_atoms_Å": ["Sb 0.00 0.00 1.57", "Al 0.00 0.00 -1.57", "O 0.89 -0.89 -3.04", "O -0.89 0.89 -3.04", "O -1.39 -1.39 -1.54", "O 1.39 1.39 -1.54", "O 1.41 1.41 1.64", "O -0.88 0.88 0.03", "O 0.88 -0.88 0.03", "O -1.41 -1.41 1.64", "O 0.89 -0.90 3.15", "O -0.89 0.90 3.15"]}, "Bader_charges_and_volumes_in_HSE06": "Sb +3.10 e and 9.1 Å³; Al +2.59 e and 3.5 Å³", "elastic_dipole_eV": {"HSE06": [-12.6, -12.6, -18.8, 0.0, 0.0, -1.8], "DD-r²SCAN": [-13.5, -13.5, -19.8, 0.0, 0.0, -2.0], "r²SCAN": [-12.6, -12.6, -18.5, 0.0, 0.0, -1.7], "HSEsol": [-13.1, -13.1, -19.2, 0.0, 0.0, -1.8]}, "relaxation_volume_Å3": {"HSE06": -10.6, "DD-r²SCAN": -10.3, "r²SCAN": -10.7, "HSEsol": -10.3}, "slopes_of_the_formation_energy": {"meV_per_%_of_biaxial_strain": {"(0 0 1)": {"HSE06": 123, "DD-r²SCAN": 134, "r²SCAN": 123, "HSEsol": 126}}, "meV_per_%_of_strain_under_uniaxial_stress": {"[1 0 0], [0 1 0]": {"HSE06": 26, "DD-r²SCAN": 27, "r²SCAN": 25, "HSEsol": 25}}}}], "levels": [{"transition": "(+1/0)", "notes": ["These charges' lowest forms are different centres, on unlike sites, along unlike axes or with their parts exchanged. So this level and its shifts hold only if the defect can move from one to the other."], "above_the_valence_band_eV": {"HSE06": 0.43, "DD-r²SCAN": 1.06, "HSEsol": 0.35}, "growth_of_its_distance_from_the_valence_band_meV_per_GPa": {"HSE06": -6, "DD-r²SCAN": -6, "HSEsol": -4}, "growth_of_its_distance_from_the_conduction_band_meV_per_GPa": {"HSE06": 61, "DD-r²SCAN": 60, "HSEsol": 58}}], "agreement_of_the_methods": "Each of the defect's volumes and slopes has 3 to 4 methods. Of the 10 that aren't close to zero, they agree on every sign, and their range is a median 6% of the largest size. They agree on the order of the charges' volumes.", "series_in_HSE06": {"hydrostatic_pressure": {"volume_change_%": [-1.5, 0.0, 1.5], "pressure_GPa": [3.22, 0.0, -2.96], "band_gap_eV": [3.117, 2.944, 2.778], "charge_+1": {"change_in_formation_energy_meV": [-194, 0, 179], "the_same_at_the_conduction_band_meV": [-21, 0, 12], "mean_distance_from_Sb_to_its_6_nearest_O_Å": [1.988, 1.997, 2.005], "mean_distance_from_Al_to_its_5_nearest_O_Å": [1.919, 1.929, 1.938]}, "charge_0": {"change_in_formation_energy_meV": [-211, 0, 198], "mean_distance_from_Sb_to_its_6_nearest_O_Å": [1.99, 1.999, 2.007], "mean_distance_from_Al_to_its_6_nearest_O_Å": [1.961, 1.973, 1.985]}, "(+1/0)_between_different_centres_above_the_valence_band_eV": [0.417, 0.435, 0.454]}, "biaxial_strain_on_(0 0 1)": {"strain_%": [-2.0, -1.0, 0.0, 1.0, 2.0], "stress_GPa": [-6.99, -3.38, 0.0, 3.14, 6.02], "volume_change_per_unit_strain": 1.32, "band_gap_eV": [3.184, 3.058, 2.944, 2.844, 2.76], "rise_of_the_valence_top_beyond_its_mean_slope_meV": [-8, -2, 0, -2, -9], "charge_+1": {"change_in_formation_energy_meV": [-292, -135, 0, 113, 199], "the_same_at_the_conduction_band_meV": [-52, -22, 0, 12, 15], "mean_distance_from_Sb_to_its_6_nearest_O_Å": [1.985, 1.991, 1.997, 2.002, 2.008], "mean_distance_from_Al_to_its_5_nearest_O_Å": [1.922, 1.926, 1.929, 1.93, 1.93]}, "charge_0": {"change_in_formation_energy_meV": [-282, -132, 0, 113, 205], "mean_distance_from_Sb_to_its_6_nearest_O_Å": [1.987, 1.993, 1.999, 2.004, 2.01], "mean_distance_from_Al_to_its_6_nearest_O_Å": [1.959, 1.966, 1.973, 1.98, 1.987]}, "(+1/0)_between_different_centres_above_the_valence_band_eV": [0.445, 0.438, 0.435, 0.435, 0.441]}, "uniaxial_stress_along_[1 0 0]_unless_another_is_named": {"strain_%": [-1.0, 0.0, 1.0], "stress_GPa": [-1.34, 0.0, 1.36], "volume_change_per_unit_strain": 0.27, "band_gap_eV": [2.968, 2.944, 2.923], "charge_+1": {"direction": ["[1 0 0]", null, "[0 1 0]"], "change_in_formation_energy_meV": [-31, 0, 22], "the_same_at_the_conduction_band_meV": [-7, 0, 0], "mean_distance_from_Sb_to_its_6_nearest_O_Å": [1.995, 1.997, 1.998], "mean_distance_from_Al_to_its_5_nearest_O_Å": [1.928, 1.929, 1.929]}, "charge_0": {"change_in_formation_energy_meV": [-25, 0, 26], "mean_distance_from_Sb_to_its_6_nearest_O_Å": [1.997, 1.999, 2.0], "mean_distance_from_Al_to_its_6_nearest_O_Å": [1.972, 1.973, 1.975]}, "(+1/0)_between_different_centres_above_the_valence_band_eV": [0.44, 0.435, 0.439]}}, "run_times": ["HSE06 relaxation and search for lower states of the perfect supercell, in the DFT code (120 atoms): 27 s on one H200.", "HSE06 relaxation and search for lower states, in the DFT code, 2 runs (120 atoms): 27 s each on one H100.", "HSE06 relaxations and searches for lower states under strain of the perfect supercell, in the DFT code, 3 runs (120 atoms): 38 to 43 s each on one H200.", "HSE06 relaxations and searches for lower states under strain of the perfect supercell, in the DFT code (120 atoms): 67 s on one H100.", "HSE06 relaxations and searches for lower states under strain, in the DFT code, 2 runs (120 atoms): 141 to 185 s each on one H100.", "DD-r²SCAN relaxation and search for lower states of the perfect supercell, in the DFT code (120 atoms): 31 s on one H200.", "DD-r²SCAN relaxation and search for lower states, in the DFT code, 2 runs (120 atoms): 31 to 38 s each on one H100.", "r²SCAN relaxation and search for lower states of the perfect supercell, in the DFT code (120 atoms): 69 s on 8 vCPUs (AMD EPYC).", "r²SCAN relaxation and search for lower states, in the DFT code, 2 runs (120 atoms): 133 to 570 s each on 8 vCPUs (AMD EPYC 9755).", "HSEsol relaxation and search for lower states of the perfect supercell, in the DFT code (120 atoms): 30 s on one H200.", "HSEsol relaxation and search for lower states, in the DFT code, 2 runs (120 atoms): 35 to 45 s each on one H100."]}